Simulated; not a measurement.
{"series": "The size of Na on a site of In in crystals with a gap, at the charge -2", "what_changes": "the host", "about": "These values are gathered from the members' own records, and the series may have further members that aren't given here. A pair of members is compared in the methods that have both. The methods disagree on it if two put it in opposite orders, each by more than any stated margin, and it's otherwise too close to tell if one is within that margin. Signs are counted likewise. A percentage is null where the mean size is within the margin. Agreement between methods doesn't show that they're right.", "quantities": [{"quantity": "the relaxation volume with the Fermi level tied to the valence band's edge, in Å³", "methods_and_checks": ["Plane-wave PAW DFT, from supercells' stresses, with each method on its own lattice. Against measurements, and as a share of their mean size, HSE06 missed the volumes of 12 dopants in Si, Ge, GaAs and diamond by 20% on average, the pressure shifts of 16 levels in Si, Ge, GaAs and InP by 19%, and the traceless dipoles of 6 defects in Si and diamond by 26%, with every clear sign right. Most of those levels' shifts are largely the band's own. No other host was checked, and so no oxide or nitride."], "members": [{"member": "bixbyite In2O3", "HSE06": 5.9, "DD-r²SCAN": 5.4, "r²SCAN": 4.9}, {"member": "zinc-blende InP", "HSE06": 7.3, "DD-r²SCAN": 6.9, "r²SCAN": 6.6}], "agreement": {"margin": 0.7, "all methods": {"on_each_member's_sign": {"agree": 2, "disagree": 0}, "on_each_pair's_order": {"agree": 1, "disagree": 0}}, "DD-r²SCAN against HSE06": {"on_each_member's_sign": {"agree": 2, "disagree": 0}, "on_each_pair's_order": {"agree": 1, "disagree": 0}, "mean_difference": -0.45, "mean_absolute_difference_as_percent_of_the_mean_size": 6.8, "mean_absolute_difference_in_changes_between_members_as_percent_of_their_mean_size": 7.1}, "r²SCAN against HSE06": {"on_each_member's_sign": {"agree": 2, "disagree": 0}, "on_each_pair's_order": {"agree": 1, "disagree": 0}, "mean_difference": -0.85, "mean_absolute_difference_as_percent_of_the_mean_size": 12.9, "mean_absolute_difference_in_changes_between_members_as_percent_of_their_mean_size": 21.4}}}]}